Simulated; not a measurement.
{"material": "C2/m Al₂O₃(100) on F-43m BeTe(110)", "family": "junctions of semiconductors and insulators", "design": {"substrate": "BeTe", "film": "Al2O3 C2/m", "fit": 1}, "method": "One abrupt interface between two stoichiometric slabs in vacuum, at 0 K, with the film strained to the substrate. Indices are on the axes of each space group's standard setting. Each crystal was relaxed beforehand in r²SCAN+rVV10 in VASP. The learned potential PET-MAD ranked its faces and endings, and with D3 chose the arrangement, and but for magnetic metals and some other magnets set the film's thinning and inner displacements and each slab's far face, which DFT holds as they are. r²SCAN+rVV10 in our DFT code (PAW, 480 eV, dipole correction) relaxed up to 6 Å on each side of the interface, and the same atoms of each slab alone, for up to three pairs of endings. The values are those of the pair with the highest work of separation less the cost of its two cuts, which is the potential's less what the bare slabs gain in DFT. Band edges are those of the unstrained bulk crystals in HSE06, plus any spin–orbit shift from r²SCAN in VASP, lined up by the atoms' potentials in each slab's middle, and followed to the interface along any field there.", "check_against_measurements": {"summary": "The valence offsets were compared with published measurements on 103 pairs, whatever face was measured, and the conduction offsets on 40, many of them derived from measured gaps. They were 0.91 and 0.93 eV off (root mean square). Half of the valence offsets were within 0.38 eV, but 19 missed by over 1 eV, and the worst by 3.9 eV. Sorted afterwards, those with a face that is said to be made neutral by a partly filled plane, or with a warning of a field, did no better than predicting no change, and those with a gap of over 6 eV were about 1.2 eV off. The work and the dipole are unchecked. About a fifth of the library was added after this comparison: most of its magnets, ordered alloys and semimetals, every crystal of over 24 atoms, and those with Pr, Nd or a noble gas.", "properties": {"valence offset": {"bar": "missed, with a mean error in a change of 0.92 eV, against a bar of 0.35 and 1.76 for predicting no change", "least_change_taken_as_resolved": "0.95 eV"}, "conduction offset": {"bar": "missed, with a mean error in a change of 0.70 eV, against a bar of 0.35 and 1.42 for predicting no change", "least_change_taken_as_resolved": "0.95 eV"}}}, "known_limit": "Our DFT code often warns that a k-mesh, which is shifted off Γ, lacks the crystal's symmetry. For 107 bulk crystals with that warning, the HSE06 gaps were within 0.1 eV of VASP's. Its effect on the slabs is untested.", "warnings": ["Nothing tests how far the two crystals would react in time, or whether this interface could be grown. Other faces, endings or oxygen contents can give very different values."], "substrate": {"formula": "BeTe", "space_group": "F-43m", "lattice_lengths_A": [5.645, 5.645, 5.645], "face": "(110)", "cells_in_the_ending": 1, "outer_planes_before_relaxing": "BeTe, BeTe at 2.0 Å", "on_the_relaxed_bare_face": "each element's outermost atom lies at a depth of 0.0 Å for Te and 0.6 Å for Be", "hse06_gap_eV": 2.38, "r2scan_rvv10_gap_without_spin_orbit_coupling_eV": 2.3, "spin_orbit_coupling_included": true, "bare_ionisation_energy_eV": 5.42, "bare_electron_affinity_eV": 3.03}, "film": {"formula": "Al2O3", "space_group": "C2/m", "lattice_lengths_A": [11.754, 2.903, 5.61], "face": "(100)", "cells_in_the_ending": 1, "outer_planes_before_relaxing": "AlO₂, Al at 0.9 Å, O₂ at 2.0 Å", "on_the_relaxed_bare_face": "each element's outermost atom lies at a depth of 0.0 Å for O and 0.2 Å for Al", "note": "The lattice lengths are the unstrained crystal's, and the bare levels the strained film's.", "hse06_gap_eV": 6.64, "r2scan_rvv10_gap_without_spin_orbit_coupling_eV": 5.57, "spin_orbit_coupling_included": false, "bare_ionisation_energy_eV": 7.86, "bare_electron_affinity_eV": 1.23}, "fit": "4 cells of Al₂O₃(100) on 3 of BeTe(110), with [001] along [001], in 67.6 Å² and 220 atoms; the film is strained by +3.1% and +0.6% in the plane and −1.7% along its normal", "values": {"valence_offset_eV": -3.68, "conduction_offset_eV": 0.58, "work_of_separation_J_per_m2": 0.26, "shortest_distance_across_A": 1.62, "interface_dipole_eV": -1.23, "alignment": "straddling (type I), with the lower conduction edge in BeTe and the higher valence edge in BeTe"}, "standard_errors": {}, "definitions": {"valence_offset_eV": "The film's valence edge less the substrate's.", "conduction_offset_eV": "The film's conduction edge less the substrate's.", "work_of_separation_J_per_m2": "The energy to part the interface into two relaxed slabs, with the film still strained.", "shortest_distance_across_A": "The shortest distance between an atom of the substrate and one of the film.", "interface_dipole_eV": "How far joining raises the film's levels against the substrate's, from where a common vacuum level puts them."}, "search": ["the learned potential PET-MAD, with D3's dispersion, relaxed 32 placings, and has a work of separation of 0.34 J/m² for this one", "BeTe ends, before relaxing and in one cell of its face, in BeTe, BeTe at 2.0 Å", "Al₂O₃ ends, before relaxing and in one cell of its face, in AlO₂, Al at 0.9 Å, O₂ at 2.0 Å"], "other_endings": [], "bonding": "shortest distance across 1.62 Å (O–Be, the film's atom first); contacts within 1.17 times their covalent radii and 0.7 Å of both atoms' shortest: O–Be 3.0 per nm² at 1.62 Å, Al–Te 4.4 per nm² at 2.64–2.87 Å", "structure": {"cell_A": [[0.0, 5.645, 0.0], [-11.975, 0.0, 0.0], [0.0, 0.0, 56.0]], "symbols": "Be Te Be Te Be Te Be Te Be Te Be Te Be Te Be Te Be Te Be Te Be Te Be Te Be Te Be Te Be Te Be Te Be Te Be Te Be Te Be Te Be Te Be Te Be Te Be Te Be Te Be Te Be Te Be Te Be Te Be Te O O Al Al O O Al Al O O O O Al Al O O Al Al O O O O Al Al O O Al Al O O O O Al Al O O Al Al O O O O Al Al O O Al Al O O O O Al Al O O Al Al O O O O Al Al O O Al Al O O O O Al Al O O Al Al O O O O Al Al O O Al Al O O O O Al Al O O Al Al O O O O Al Al O O Al Al O O O O Al Al O O Al Al O O O O Al Al O O Al Al O O O O Al Al O O Al Al O O O O Al Al O O Al Al O O O O Al Al O O Al Al O O", "substrate_atoms": 60, "positions_from_the_learned_potential_A": [[-5.98, 2.41, 8.09], [-7.98, 1.3, 7.45], [-7.98, 0.01, 9.53], [-5.98, 4.24, 9.61], [-5.99, 2.81, 11.61], [-7.98, 1.4, 11.58], [-7.98, 0.0, 13.58], [-5.99, 4.23, 13.58], [-5.99, 2.82, 15.57], [-7.98, 1.41, 15.57], [-7.98, 0.0, 17.57], [-5.99, 4.23, 17.57], [-5.99, 2.82, 19.56], [-7.98, 1.41, 19.56], [-7.97, 0.03, 21.63], [-5.99, 4.23, 21.55], [-6.0, 2.76, 23.5], [-7.97, 1.38, 23.69], [-7.99, 5.53, 25.91], [-6.0, 4.28, 25.4], [-1.99, 2.41, 8.09], [-3.99, 1.3, 7.45], [-3.99, 0.01, 9.53], [-1.99, 4.24, 9.61], [-1.99, 2.81, 11.61], [-3.99, 1.4, 11.58], [-3.99, 0.0, 13.58], [-2.0, 4.23, 13.58], [-2.0, 2.82, 15.57], [-3.99, 1.41, 15.57], [-3.99, 0.0, 17.57], [-2.0, 4.23, 17.57], [-2.0, 2.82, 19.56], [-3.99, 1.41, 19.56], [-4.02, 0.02, 21.63], [-2.03, 4.25, 21.5], [-2.1, 2.78, 23.43], [-4.03, 1.38, 23.69], [-4.02, 5.53, 25.91], [-2.05, 4.22, 25.3], [-9.97, 2.41, 8.09], [-11.97, 1.3, 7.45], [-11.97, 0.01, 9.53], [-9.98, 4.24, 9.61], [-9.98, 2.81, 11.61], [-11.97, 1.4, 11.58], [0.0, 0.0, 13.58], [-9.98, 4.23, 13.58], [-9.98, 2.82, 15.57], [-11.97, 1.41, 15.57], [-11.97, 0.0, 17.57], [-9.98, 4.23, 17.57], [-9.98, 2.82, 19.56], [0.0, 1.41, 19.56], [-0.01, 5.63, 21.53], [-9.96, 4.25, 21.5], [-9.9, 2.78, 23.43], [-0.01, 1.48, 23.45], [-0.02, 5.33, 24.95], [-9.95, 4.22, 25.3], [-6.0, 4.38, 48.55], [-6.01, 1.17, 48.53], [-4.51, 5.59, 48.3], [-6.0, 2.78, 47.74], [-4.51, 2.8, 46.77], [-4.51, 5.57, 46.49], [-6.0, 5.61, 45.57], [-4.51, 2.69, 44.89], [-6.0, 1.54, 44.81], [-6.0, 4.05, 44.7], [-4.51, 2.86, 42.97], [-7.5, 5.39, 42.84], [-6.0, 4.22, 42.81], [-4.51, 1.32, 42.05], [-6.0, 1.37, 41.11], [-6.01, 4.1, 40.96], [-4.51, 4.15, 40.02], [-6.01, 1.24, 39.26], [-4.51, 0.08, 39.23], [-7.5, 2.61, 39.1], [-6.0, 1.42, 37.37], [-6.0, 3.95, 37.23], [-4.51, 2.79, 37.2], [-6.0, 5.53, 36.45], [-4.51, 5.58, 35.51], [-4.51, 2.66, 35.35], [-6.01, 2.72, 34.41], [-4.51, 5.45, 33.66], [-6.01, 4.29, 33.63], [-6.01, 1.17, 33.49], [-4.56, 5.62, 31.72], [-7.45, 2.5, 31.54], [-6.01, 1.31, 31.56], [-4.54, 4.08, 30.79], [-6.01, 4.16, 29.74], [-6.01, 1.19, 29.47], [-7.61, 1.26, 28.68], [-6.01, 3.67, 27.97], [-7.64, 2.89, 27.96], [-7.95, 5.6, 27.51], [-9.0, 4.38, 48.55], [-9.0, 1.17, 48.53], [-7.5, 5.59, 48.3], [-9.0, 2.78, 47.74], [-7.5, 2.8, 46.77], [-7.5, 5.57, 46.49], [-9.0, 5.61, 45.57], [-7.5, 2.69, 44.89], [-9.0, 1.54, 44.81], [-9.0, 4.05, 44.7], [-7.5, 2.86, 42.97], [-10.49, 5.39, 42.84], [-9.0, 4.22, 42.81], [-7.5, 1.32, 42.05], [-9.0, 1.37, 41.11], [-9.0, 4.1, 40.96], [-7.5, 4.15, 40.02], [-9.0, 1.24, 39.26], [-7.5, 0.08, 39.23], [-10.5, 2.61, 39.1], [-9.0, 1.42, 37.37], [-9.0, 3.95, 37.23], [-7.5, 2.79, 37.2], [-9.0, 5.53, 36.45], [-7.5, 5.58, 35.51], [-7.5, 2.66, 35.35], [-9.0, 2.72, 34.41], [-7.5, 5.45, 33.66], [-9.0, 4.29, 33.63], [-9.0, 1.17, 33.49], [-7.46, 5.62, 31.72], [-10.45, 2.51, 31.68], [-9.0, 1.34, 31.6], [-7.48, 4.08, 30.79], [-8.99, 4.15, 29.91], [-9.0, 1.21, 29.75], [-10.53, 1.22, 28.86], [-9.19, 4.07, 28.07], [-10.57, 2.81, 28.1], [-10.62, 5.29, 28.07], [-0.02, 4.38, 48.55], [-0.02, 1.17, 48.53], [-10.49, 5.59, 48.3], [-0.02, 2.78, 47.74], [-10.5, 2.8, 46.77], [-10.49, 5.57, 46.49], [-0.02, 5.61, 45.57], [-10.5, 2.69, 44.89], [-0.02, 1.54, 44.81], [-0.02, 4.05, 44.7], [-10.49, 2.86, 42.97], [-1.51, 5.39, 42.84], [-0.02, 4.22, 42.81], [-10.49, 1.32, 42.05], [-0.02, 1.37, 41.11], [-0.02, 4.1, 40.96], [-10.5, 4.15, 40.02], [-0.02, 1.24, 39.26], [-10.5, 0.08, 39.23], [-1.52, 2.61, 39.1], [-0.02, 1.42, 37.37], [-0.02, 3.95, 37.23], [-10.49, 2.79, 37.2], [-0.02, 5.53, 36.45], [-10.5, 5.58, 35.51], [-10.5, 2.66, 35.35], [-0.02, 2.72, 34.41], [-10.5, 5.45, 33.66], [-0.02, 4.29, 33.63], [-0.02, 1.17, 33.49], [-10.46, 5.64, 31.78], [-1.56, 2.51, 31.68], [-0.02, 1.38, 31.64], [-10.46, 4.09, 30.92], [-0.02, 4.09, 30.09], [-0.02, 1.23, 29.84], [-1.48, 1.22, 28.86], [-0.02, 4.04, 28.29], [-1.45, 2.81, 28.1], [-1.39, 5.29, 28.08], [-3.01, 4.38, 48.55], [-3.01, 1.17, 48.53], [-1.51, 5.59, 48.3], [-3.01, 2.78, 47.74], [-1.51, 2.8, 46.77], [-1.51, 5.57, 46.49], [-3.01, 5.61, 45.57], [-1.51, 2.69, 44.89], [-3.01, 1.54, 44.81], [-3.01, 4.05, 44.7], [-1.51, 2.86, 42.97], [-4.51, 5.39, 42.84], [-3.01, 4.22, 42.81], [-1.51, 1.32, 42.05], [-3.01, 1.37, 41.11], [-3.01, 4.1, 40.96], [-1.52, 4.15, 40.02], [-3.01, 1.24, 39.26], [-1.52, 0.08, 39.23], [-4.51, 2.61, 39.1], [-3.01, 1.42, 37.37], [-3.01, 3.95, 37.23], [-1.51, 2.79, 37.2], [-3.01, 5.53, 36.45], [-1.51, 5.58, 35.51], [-1.52, 2.66, 35.35], [-3.01, 2.72, 34.41], [-1.52, 5.45, 33.66], [-3.01, 4.29, 33.63], [-3.01, 1.17, 33.49], [-1.55, 5.64, 31.78], [-4.56, 2.5, 31.54], [-3.02, 1.34, 31.6], [-1.55, 4.09, 30.92], [-3.02, 4.15, 29.91], [-3.02, 1.21, 29.75], [-4.4, 1.27, 28.68], [-2.83, 4.08, 28.07], [-4.38, 2.89, 27.96], [-4.05, 5.6, 27.5]], "relaxed_positions_A": [[-5.98, 2.41, 8.09], [-7.98, 1.3, 7.45], [-7.98, 0.01, 9.53], [-5.98, 4.24, 9.61], [-5.99, 2.81, 11.61], [-7.98, 1.4, 11.58], [-7.98, 0.0, 13.58], [-5.99, 4.23, 13.58], [-5.99, 2.82, 15.57], [-7.98, 1.41, 15.57], [-7.98, 0.0, 17.57], [-5.99, 4.23, 17.57], [-5.99, 2.82, 19.56], [-7.98, 1.41, 19.56], [-7.97, 0.01, 21.61], [-5.99, 4.23, 21.56], [-5.99, 2.76, 23.5], [-7.96, 1.38, 23.68], [-7.98, 5.55, 25.92], [-6.0, 4.28, 25.42], [-1.99, 2.41, 8.09], [-3.99, 1.3, 7.45], [-3.99, 0.01, 9.53], [-1.99, 4.24, 9.61], [-1.99, 2.81, 11.61], [-3.99, 1.4, 11.58], [-3.99, 0.0, 13.58], [-2.0, 4.23, 13.58], [-2.0, 2.82, 15.57], [-3.99, 1.41, 15.57], [-3.99, 0.0, 17.57], [-2.0, 4.23, 17.57], [-2.0, 2.82, 19.56], [-3.99, 1.41, 19.56], [-4.01, 0.01, 21.61], [-2.02, 4.24, 21.51], [-2.09, 2.78, 23.43], [-4.02, 1.38, 23.68], [-4.01, 5.55, 25.92], [-2.05, 4.22, 25.32], [-9.97, 2.41, 8.09], [-11.97, 1.3, 7.45], [-11.97, 0.01, 9.53], [-9.98, 4.24, 9.61], [-9.98, 2.81, 11.61], [-11.97, 1.4, 11.58], [0.0, 0.0, 13.58], [-9.98, 4.23, 13.58], [-9.98, 2.82, 15.57], [-11.97, 1.41, 15.57], [-11.97, 0.0, 17.57], [-9.98, 4.23, 17.57], [-9.98, 2.82, 19.56], [0.0, 1.41, 19.56], [-0.0, 5.62, 21.52], [-9.96, 4.24, 21.51], [-9.9, 2.78, 23.43], [-0.01, 1.47, 23.47], [-0.01, 5.35, 25.0], [-9.94, 4.21, 25.32], [-6.0, 4.4, 48.57], [-6.0, 1.19, 48.55], [-4.5, 5.61, 48.33], [-6.0, 2.8, 47.77], [-4.5, 2.81, 46.79], [-4.5, 5.59, 46.51], [-6.0, 5.62, 45.59], [-4.5, 2.71, 44.92], [-6.0, 1.56, 44.84], [-6.0, 4.07, 44.72], [-4.5, 2.87, 43.0], [-7.5, 5.4, 42.87], [-6.0, 4.24, 42.83], [-4.5, 1.33, 42.08], [-6.0, 1.38, 41.14], [-6.0, 4.11, 40.98], [-4.51, 4.17, 40.05], [-6.0, 1.26, 39.29], [-4.51, 0.1, 39.26], [-7.5, 2.62, 39.13], [-6.0, 1.44, 37.39], [-6.0, 3.97, 37.26], [-4.5, 2.8, 37.23], [-6.0, 5.54, 36.47], [-4.5, 5.6, 35.53], [-4.51, 2.68, 35.38], [-6.0, 2.73, 34.44], [-4.51, 5.47, 33.68], [-6.0, 4.31, 33.65], [-6.0, 1.19, 33.52], [-4.55, 5.63, 31.75], [-7.45, 2.52, 31.58], [-6.0, 1.33, 31.56], [-4.53, 4.1, 30.81], [-6.0, 4.17, 29.77], [-6.0, 1.21, 29.52], [-7.61, 1.28, 28.7], [-6.0, 3.69, 27.99], [-7.63, 2.92, 28.0], [-7.96, 5.62, 27.54], [-9.0, 4.4, 48.57], [-9.0, 1.19, 48.55], [-7.5, 5.61, 48.33], [-9.0, 2.8, 47.77], [-7.5, 2.81, 46.79], [-7.5, 5.59, 46.51], [-8.99, 5.62, 45.59], [-7.5, 2.71, 44.92], [-9.0, 1.56, 44.84], [-8.99, 4.07, 44.72], [-7.5, 2.87, 43.0], [-10.49, 5.4, 42.87], [-8.99, 4.24, 42.83], [-7.5, 1.33, 42.08], [-9.0, 1.38, 41.14], [-9.0, 4.11, 40.98], [-7.5, 4.17, 40.05], [-9.0, 1.26, 39.29], [-7.5, 0.1, 39.26], [-10.49, 2.62, 39.13], [-8.99, 1.44, 37.39], [-8.99, 3.97, 37.26], [-7.5, 2.8, 37.23], [-9.0, 5.54, 36.47], [-7.5, 5.6, 35.53], [-7.5, 2.68, 35.38], [-9.0, 2.73, 34.44], [-7.5, 5.47, 33.68], [-9.0, 4.31, 33.65], [-9.0, 1.19, 33.52], [-7.46, 5.63, 31.75], [-10.45, 2.53, 31.71], [-8.99, 1.36, 31.61], [-7.48, 4.1, 30.8], [-8.99, 4.17, 29.93], [-9.0, 1.23, 29.78], [-10.53, 1.24, 28.88], [-9.18, 4.1, 28.08], [-10.57, 2.83, 28.14], [-10.62, 5.31, 28.1], [-0.01, 4.4, 48.57], [-0.02, 1.19, 48.55], [-10.49, 5.61, 48.33], [-0.01, 2.8, 47.77], [-10.49, 2.81, 46.79], [-10.49, 5.59, 46.51], [-0.01, 5.62, 45.59], [-10.49, 2.71, 44.92], [-0.01, 1.56, 44.84], [-0.01, 4.07, 44.72], [-10.49, 2.87, 43.0], [-1.51, 5.4, 42.87], [-0.01, 4.24, 42.83], [-10.49, 1.33, 42.08], [-0.01, 1.38, 41.14], [-0.02, 4.11, 40.98], [-10.49, 4.17, 40.05], [-0.02, 1.26, 39.29], [-10.49, 0.1, 39.26], [-1.51, 2.62, 39.13], [-0.01, 1.44, 37.39], [-0.01, 3.97, 37.26], [-10.49, 2.8, 37.23], [-0.01, 5.54, 36.47], [-10.49, 5.6, 35.53], [-10.49, 2.68, 35.38], [-0.02, 2.73, 34.44], [-10.49, 5.47, 33.68], [-0.02, 4.31, 33.65], [-0.02, 1.19, 33.52], [-10.46, 5.66, 31.81], [-1.55, 2.53, 31.71], [-0.02, 1.4, 31.65], [-10.46, 4.1, 30.93], [-0.02, 4.11, 30.11], [-0.02, 1.24, 29.87], [-1.48, 1.24, 28.88], [-0.02, 4.06, 28.31], [-1.44, 2.83, 28.14], [-1.39, 5.31, 28.1], [-3.01, 4.4, 48.57], [-3.01, 1.19, 48.55], [-1.51, 5.61, 48.33], [-3.01, 2.8, 47.77], [-1.51, 2.81, 46.79], [-1.51, 5.59, 46.51], [-3.01, 5.62, 45.59], [-1.51, 2.71, 44.92], [-3.01, 1.56, 44.84], [-3.01, 4.07, 44.72], [-1.51, 2.87, 43.0], [-4.5, 5.4, 42.87], [-3.01, 4.24, 42.83], [-1.51, 1.33, 42.08], [-3.01, 1.38, 41.14], [-3.01, 4.11, 40.98], [-1.51, 4.17, 40.05], [-3.01, 1.26, 39.29], [-1.51, 0.1, 39.26], [-4.51, 2.62, 39.13], [-3.01, 1.44, 37.39], [-3.01, 3.97, 37.26], [-1.51, 2.8, 37.23], [-3.01, 5.54, 36.47], [-1.51, 5.6, 35.53], [-1.51, 2.68, 35.38], [-3.01, 2.73, 34.44], [-1.51, 5.47, 33.68], [-3.01, 4.31, 33.65], [-3.01, 1.19, 33.52], [-1.55, 5.66, 31.81], [-4.55, 2.52, 31.58], [-3.02, 1.36, 31.61], [-1.55, 4.1, 30.93], [-3.02, 4.17, 29.93], [-3.01, 1.23, 29.78], [-4.4, 1.28, 28.7], [-2.82, 4.1, 28.09], [-4.38, 2.92, 28.0], [-4.04, 5.62, 27.54]], "largest_force_eV_per_A": 0.041}, "run_times": ["structure search with the learned potential PET-MAD and D3 (220 atoms): 540 s on 16 vCPUs (AMD EPYC).", "r²SCAN+rVV10 potentials and edges of a bulk crystal in our DFT code, 2 runs (2 to 10 atoms): 4 to 5 s each on 16 vCPUs (AMD EPYC, Intel Xeon).", "HSE06 band edges of a bulk crystal in our DFT code, 2 runs (2 to 10 atoms): 6 to 27 s each on 16 vCPUs (Intel Xeon).", "r²SCAN+rVV10 relaxation of a slab in our DFT code, 3 runs (60 to 220 atoms): 45 to 816 s each on 16 vCPUs (AMD EPYC).", "r²SCAN+rVV10 single point of a slab in our DFT code, 3 runs (60 to 220 atoms): 32 to 232 s each on 16 vCPUs (AMD EPYC)."]}